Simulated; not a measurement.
{"material": "Ia-3 Y₂O₃(110) on F-43m GaSb(110)", "family": "junctions of semiconductors and insulators", "design": {"substrate": "GaSb", "film": "Y2O3", "fit": 1}, "method": "One abrupt interface between two stoichiometric slabs in vacuum, at 0 K, with the film strained to the substrate. Indices are on the axes of each space group's standard setting. Each crystal was relaxed beforehand in r²SCAN+rVV10 in VASP. The learned potential PET-MAD ranked its faces and endings, and with D3 chose the arrangement, and but for magnetic metals and some other magnets set the film's thinning and inner displacements and each slab's far face, which DFT holds as they are. r²SCAN+rVV10 in our DFT code (PAW, 480 eV, dipole correction) relaxed up to 6 Å on each side of the interface, and the same atoms of each slab alone, for up to three pairs of endings. The values are those of the pair with the highest work of separation less the cost of its two cuts, which is the potential's less what the bare slabs gain in DFT. Band edges are those of the unstrained bulk crystals in HSE06, plus any spin–orbit shift from r²SCAN in VASP, lined up by the atoms' potentials in each slab's middle, and followed to the interface along any field there.", "check_against_measurements": {"summary": "The valence offsets were compared with published measurements on 103 pairs, whatever face was measured, and the conduction offsets on 40, many of them derived from measured gaps. They were 0.91 and 0.93 eV off (root mean square). Half of the valence offsets were within 0.38 eV, but 19 missed by over 1 eV, and the worst by 3.9 eV. Sorted afterwards, those with a face that is said to be made neutral by a partly filled plane, or with a warning of a field, did no better than predicting no change, and those with a gap of over 6 eV were about 1.2 eV off. The work and the dipole are unchecked. About a fifth of the library was added after this comparison: most of its magnets, ordered alloys and semimetals, every crystal of over 24 atoms, and those with Pr, Nd or a noble gas.", "properties": {"valence offset": {"bar": "missed, with a mean error in a change of 0.92 eV, against a bar of 0.35 and 1.76 for predicting no change", "least_change_taken_as_resolved": "0.95 eV"}, "conduction offset": {"bar": "missed, with a mean error in a change of 0.70 eV, against a bar of 0.35 and 1.42 for predicting no change", "least_change_taken_as_resolved": "0.95 eV"}}}, "known_limit": "Our DFT code often warns that a k-mesh, which is shifted off Γ, lacks the crystal's symmetry. For 107 bulk crystals with that warning, the HSE06 gaps were within 0.1 eV of VASP's. Its effect on the slabs is untested.", "warnings": ["Only those faces of Y₂O₃ that have small cells were tried, so it may have one of lower energy.", "Nothing tests how far the two crystals would react in time, or whether this interface could be grown. Other faces, endings or oxygen contents can give very different values."], "substrate": {"formula": "GaSb", "space_group": "F-43m", "lattice_lengths_A": [6.11, 6.11, 6.11], "face": "(110)", "cells_in_the_ending": 1, "outer_planes_before_relaxing": "GaSb, GaSb at 2.2 Å", "on_the_relaxed_bare_face": "each element's outermost atom lies at a depth of 0.0 Å for Sb and 0.8 Å for Ga", "hse06_gap_eV": 0.61, "r2scan_rvv10_gap_without_spin_orbit_coupling_eV": 0.49, "spin_orbit_coupling_included": true, "bare_ionisation_energy_eV": 4.56, "bare_electron_affinity_eV": 3.95}, "film": {"formula": "Y2O3", "space_group": "Ia-3", "lattice_lengths_A": [10.585, 10.585, 10.585], "face": "(110)", "cells_in_the_ending": 1, "outer_planes_before_relaxing": "Y₃O₃, YO₃ at 0.4 Å, YO₃ at 1.9 Å, Y₃O₂ at 2.2 Å", "on_the_relaxed_bare_face": "each element's outermost atom lies at a depth of 0.0 Å for O and 0.1 Å for Y", "note": "The lattice lengths are the unstrained crystal's, and the bare levels the strained film's.", "hse06_gap_eV": 5.68, "r2scan_rvv10_gap_without_spin_orbit_coupling_eV": 4.61, "spin_orbit_coupling_included": true, "bare_ionisation_energy_eV": 5.93, "bare_electron_affinity_eV": 0.25}, "fit": "2 cells of Y₂O₃(110) on 6 of GaSb(110), with [001] along [1-1-1], in 158.4 Å² and 332 atoms; the film is strained by +0.0% and +0.0% in the plane and +0.1% along its normal", "values": {"valence_offset_eV": -2.73, "conduction_offset_eV": 2.34, "work_of_separation_J_per_m2": 0.56, "shortest_distance_across_A": 1.88, "interface_dipole_eV": -1.36, "alignment": "straddling (type I), with the lower conduction edge in GaSb and the higher valence edge in GaSb"}, "standard_errors": {"work_of_separation_J_per_m2": 0.03, "valence_offset_eV": 0.21, "conduction_offset_eV": 0.21, "interface_dipole_eV": 0.13}, "definitions": {"valence_offset_eV": "The film's valence edge less the substrate's.", "conduction_offset_eV": "The film's conduction edge less the substrate's.", "work_of_separation_J_per_m2": "The energy to part the interface into two relaxed slabs, with the film still strained.", "shortest_distance_across_A": "The shortest distance between an atom of the substrate and one of the film.", "interface_dipole_eV": "How far joining raises the film's levels against the substrate's, from where a common vacuum level puts them.", "standard_errors": "Rough allowances for tied endings, a field in a slab, charge in r²SCAN's bands or a semimetal's gap on the k-mesh. They aren't statistical, and leave out the method's own error."}, "search": ["the learned potential PET-MAD, with D3's dispersion, relaxed 64 placings of 2 pairs of endings, and has a work of separation of 0.60 J/m² for this one", "GaSb ends, before relaxing and in one cell of its face, in GaSb, GaSb at 2.2 Å", "Y₂O₃ ends, before relaxing and in one cell of its face, in Y₃O₃, YO₃ at 0.4 Å, YO₃ at 1.9 Å, Y₃O₂ at 2.2 Å"], "other_endings": ["in the same DFT with Y₂O₃ ending in YO₃, Y₃O₂ at 0.4 Å, O at 0.6 Å, Y₃O₃ at 2.1 Å, which ranks 0.05 J/m² behind: valence offset −3.15 eV, conduction offset +1.92 eV, dipole −1.61 eV and work of separation 0.50 J/m², with a bare ionisation energy of 6.09 eV for Y₂O₃ and O–Ga nearest across (its joined cell's furthest atom, of Ga, moved 0.78 Å)", "another pair of endings ties with the first, in this ranking or in the potential's alone, so its values could have come first"], "bonding": "shortest distance across 1.88 Å (O–Ga, the film's atom first); contacts within 1.17 times their covalent radii and 0.7 Å of both atoms' shortest: O–Ga 1.3 per nm² at 1.88 Å, Y–Sb 5.1 per nm² at 3.17–3.57 Å, Y–Ga 0.6 per nm² at 3.34 Å", "structure": {"cell_A": [[8.64, 6.11, 0.0], [-8.64, 12.219, 0.0], [0.0, 0.0, 56.0]], "symbols": "Ga Sb Ga Sb Ga Sb Ga Sb Ga Sb Ga Sb Ga Sb Ga Sb Ga Sb Ga Sb Ga Sb Ga Sb Ga Sb Ga Sb Ga Sb Ga Sb Ga Sb Ga Sb Ga Sb Ga Sb Ga Sb Ga Sb Ga Sb Ga Sb Ga Sb Ga Sb Ga Sb Ga Sb Ga Sb Ga Sb Ga Sb Ga Sb Ga Sb Ga Sb Ga Sb Ga Sb Ga Sb Ga Sb Ga Sb Ga Sb Ga Sb Ga Sb Ga Sb Ga Sb Ga Sb Ga Sb Ga Sb Ga Sb Ga Sb Ga Sb Ga Sb Ga Sb Ga Sb Ga Sb Ga Sb Ga Sb Ga Sb Ga Sb Ga Sb Ga Sb Ga Sb Ga Sb Ga Sb Ga Sb Ga Sb Ga Sb O Y O O Y Y O O Y O Y O O O Y Y O O O Y O Y O O Y Y O O Y O Y O O O Y Y O O O Y O Y O O Y Y O O Y O Y O O O Y Y O O O Y O Y O O Y Y O O Y O Y O O O Y Y O O O Y O Y O O Y Y O O Y O Y O O O Y Y O O O Y O Y O O Y Y O O Y O Y O O O Y Y O O O Y O Y O O Y Y O O Y O Y O O O Y Y O O O Y O Y O O Y Y O O Y O Y O O O Y Y O O O Y O Y O O Y Y O O Y O Y O O O Y Y O O O Y O Y O O Y Y O O Y O Y O O O Y Y O O O Y", "substrate_atoms": 132, "positions_from_the_learned_potential_A": [[-0.01, 6.57, 7.9], [-2.17, 7.85, 7.12], [-2.16, 9.14, 9.46], [0.0, 10.68, 9.59], [-4.32, 6.12, 11.73], [-2.16, 7.66, 11.69], [-2.16, 9.16, 13.88], [-4.32, 10.69, 13.88], [4.32, 12.22, 16.04], [-2.16, 7.64, 16.04], [-2.16, 9.16, 18.2], [-4.32, 10.69, 18.2], [4.32, 12.22, 20.36], [-2.16, 7.64, 20.36], [-2.16, 9.16, 22.52], [-4.32, 10.69, 22.52], [4.32, 12.18, 24.7], [-2.14, 7.6, 24.65], [-2.1, 9.18, 26.75], [-4.33, 10.59, 26.69], [-4.36, 6.55, 28.43], [-2.23, 7.91, 29.02], [-0.01, 12.68, 7.9], [-2.17, 13.96, 7.12], [-2.16, 15.25, 9.46], [0.0, 16.79, 9.59], [-4.32, 12.23, 11.73], [-2.16, 13.77, 11.69], [-2.16, 15.27, 13.88], [4.32, 4.58, 13.88], [-4.32, 12.22, 16.04], [-2.16, 13.75, 16.04], [-2.16, 15.27, 18.2], [4.32, 4.58, 18.2], [-4.32, 12.22, 20.36], [-2.16, 13.75, 20.36], [-2.16, 15.27, 22.52], [4.32, 4.58, 22.52], [-4.34, 12.25, 24.64], [-2.15, 13.73, 24.65], [-2.13, 15.19, 26.85], [4.34, 4.55, 26.78], [-4.28, 12.54, 28.38], [-2.16, 13.83, 29.08], [-4.33, 12.68, 7.9], [2.15, 1.74, 7.12], [2.16, 3.03, 9.46], [4.32, 4.57, 9.59], [0.0, 0.01, 11.73], [2.16, 1.55, 11.69], [2.16, 3.05, 13.88], [0.0, 4.58, 13.88], [0.0, 0.0, 16.04], [-6.48, 13.75, 16.04], [2.16, 3.05, 18.2], [0.0, 4.58, 18.2], [0.0, 0.0, 20.36], [-6.48, 13.75, 20.36], [2.16, 3.05, 22.52], [0.0, 4.58, 22.52], [-0.01, 0.04, 24.62], [2.14, 1.58, 24.7], [2.07, 3.14, 26.87], [-0.05, 4.68, 27.11], [0.04, 0.4, 28.42], [2.24, 1.66, 29.05], [4.31, 6.57, 7.9], [2.15, 7.85, 7.12], [2.16, 9.14, 9.46], [4.32, 10.68, 9.59], [0.0, 6.12, 11.73], [2.16, 7.66, 11.69], [2.16, 9.16, 13.88], [-0.0, 10.69, 13.88], [0.0, 6.11, 16.04], [2.16, 7.64, 16.04], [2.16, 9.16, 18.2], [-0.0, 10.69, 18.2], [0.0, 6.11, 20.36], [2.16, 7.64, 20.36], [2.16, 9.16, 22.52], [-0.0, 10.69, 22.52], [-0.01, 6.03, 24.78], [2.14, 7.6, 24.66], [2.1, 9.1, 26.82], [0.03, 10.73, 26.95], [-0.19, 6.26, 29.47], [2.07, 7.74, 29.11], [-4.33, 6.57, 7.9], [2.15, 13.96, 7.12], [2.16, 15.25, 9.46], [-4.32, 10.68, 9.59], [0.0, 12.23, 11.73], [2.16, 13.77, 11.69], [2.16, 15.27, 13.88], [-0.0, 16.8, 13.88], [0.0, 12.22, 16.04], [2.16, 13.75, 16.04], [2.16, 15.27, 18.2], [-0.0, 16.8, 18.2], [0.0, 12.22, 20.36], [2.16, 13.75, 20.36], [2.16, 15.27, 22.52], [-0.0, 16.8, 22.52], [0.01, 12.18, 24.72], [2.16, 13.71, 24.65], [2.11, 15.22, 26.8], [-0.03, 16.78, 26.73], [0.15, 12.25, 29.2], [2.16, 13.99, 29.09], [-0.01, 0.46, 7.9], [6.47, 7.85, 7.12], [6.48, 9.14, 9.46], [0.0, 4.57, 9.59], [4.32, 6.12, 11.73], [6.48, 7.66, 11.69], [6.48, 9.16, 13.88], [4.32, 10.69, 13.88], [4.32, 6.11, 16.04], [6.48, 7.64, 16.04], [6.48, 9.16, 18.2], [4.32, 10.69, 18.2], [4.32, 6.11, 20.36], [6.48, 7.64, 20.36], [6.48, 9.16, 22.52], [4.32, 10.69, 22.52], [4.34, 6.13, 24.65], [6.48, 7.69, 24.71], [-2.1, 3.02, 26.97], [4.31, 10.59, 26.84], [4.34, 6.53, 28.46], [6.52, 7.74, 29.29], [0.12, 13.47, 48.88], [6.85, 6.21, 48.69], [-2.04, 16.27, 48.81], [-5.9, 13.83, 48.66], [0.15, 15.61, 48.51], [-4.18, 12.58, 48.48], [-2.29, 11.43, 48.61], [2.31, 5.96, 48.3], [2.12, 12.86, 48.33], [0.2, 17.93, 48.27], [-1.06, 12.73, 47.17], [-5.22, 11.57, 46.93], [5.76, 5.96, 46.87], [-3.21, 13.62, 46.89], [-2.81, 15.85, 46.78], [1.54, 9.78, 46.86], [3.63, 3.99, 46.63], [-0.66, 14.96, 46.59], [0.98, 11.95, 46.63], [3.52, 6.29, 46.53], [0.19, 8.9, 45.22], [-3.99, 12.41, 45.1], [-1.74, 11.82, 45.14], [2.01, 14.87, 44.95], [2.33, 12.61, 44.88], [6.67, 6.51, 44.87], [-5.98, 13.42, 44.82], [-2.22, 16.47, 44.65], [0.03, 15.87, 44.65], [4.5, 7.19, 44.56], [1.13, 9.76, 43.26], [3.69, 4.12, 43.18], [-3.34, 13.29, 43.17], [1.03, 12.08, 43.1], [-1.18, 12.42, 43.02], [3.14, 6.31, 43.02], [-0.76, 14.62, 42.93], [-1.08, 10.09, 42.86], [-7.38, 10.61, 42.85], [-2.92, 15.48, 42.77], [-4.22, 10.36, 41.46], [2.48, 3.26, 41.39], [2.3, 10.09, 41.38], [-1.84, 16.73, 41.22], [-4.14, 12.62, 41.14], [0.18, 15.67, 41.14], [2.2, 14.62, 41.06], [-1.93, 12.09, 40.9], [-2.11, 9.76, 40.9], [-4.05, 14.88, 40.82], [3.29, 6.7, 39.51], [-0.9, 14.62, 39.43], [1.45, 12.09, 39.43], [1.13, 16.73, 39.35], [1.55, 9.76, 39.27], [-2.78, 15.87, 39.27], [-0.67, 10.1, 39.18], [-4.93, 11.95, 39.11], [5.31, 5.84, 39.11], [-0.76, 12.43, 39.02], [-4.14, 15.0, 37.71], [0.32, 15.48, 37.64], [2.58, 5.71, 37.63], [-2.3, 11.82, 37.48], [6.66, 6.51, 37.4], [2.34, 12.62, 37.4], [-1.66, 16.48, 37.32], [2.11, 10.36, 37.16], [-4.28, 12.81, 37.15], [0.19, 13.29, 37.08], [-3.22, 15.85, 35.76], [-0.6, 10.22, 35.7], [0.99, 16.35, 35.71], [5.34, 5.99, 35.62], [3.14, 6.3, 35.52], [-1.19, 12.42, 35.52], [-5.08, 11.55, 35.49], [3.2, 3.97, 35.35], [-3.05, 13.64, 35.39], [1.41, 9.37, 35.27], [0.13, 13.33, 33.89], [6.8, 6.32, 33.9], [-2.01, 16.23, 33.94], [-6.15, 13.62, 33.73], [0.16, 15.66, 33.64], [-4.13, 12.53, 33.59], [-2.08, 11.55, 33.59], [2.38, 5.95, 33.42], [2.28, 12.86, 33.51], [0.26, 17.91, 33.32], [-1.11, 12.93, 32.07], [-5.33, 11.48, 31.95], [5.75, 5.95, 32.02], [-3.11, 13.78, 32.21], [-2.76, 15.86, 31.84], [1.58, 9.7, 31.8], [3.68, 4.1, 31.77], [-0.63, 15.04, 31.73], [0.34, 11.48, 30.91], [3.7, 6.31, 31.72], [0.12, 4.3, 48.88], [-1.8, 9.27, 48.69], [-2.04, 7.1, 48.81], [2.74, 10.78, 48.66], [0.15, 6.45, 48.51], [4.47, 9.53, 48.48], [6.35, 8.38, 48.61], [-6.33, 9.02, 48.3], [2.12, 3.69, 48.33], [0.2, 8.77, 48.27], [-1.06, 3.57, 47.17], [3.42, 8.51, 46.93], [-2.88, 9.02, 46.87], [5.43, 10.56, 46.89], [-2.81, 6.68, 46.78], [-7.1, 12.83, 46.86], [3.63, 13.16, 46.63], [-0.66, 5.8, 46.59], [0.98, 2.79, 46.63], [-5.12, 9.34, 46.53], [-8.45, 11.96, 45.22], [4.65, 9.35, 45.1], [-1.74, 2.65, 45.14], [2.01, 5.7, 44.95], [2.33, 3.45, 44.88], [-1.97, 9.56, 44.87], [2.66, 10.36, 44.82], [-2.22, 7.3, 44.65], [0.03, 6.7, 44.65], [-4.14, 10.25, 44.56], [-7.51, 12.81, 43.26], [-4.95, 7.18, 43.18], [5.3, 10.23, 43.17], [1.03, 2.92, 43.1], [-1.18, 3.26, 43.02], [-5.5, 9.37, 43.02], [-0.76, 5.45, 42.93], [7.56, 7.04, 42.86], [1.26, 7.56, 42.85], [-2.92, 6.32, 42.77], [4.42, 7.3, 41.46], [2.48, 12.42, 41.39], [-6.34, 13.15, 41.38], [-1.84, 7.56, 41.22], [4.5, 9.56, 41.14], [0.18, 6.51, 41.14], [2.2, 5.46, 41.06], [-1.93, 2.92, 40.9], [6.53, 6.7, 40.9], [4.59, 11.82, 40.82], [-5.35, 9.76, 39.51], [-0.9, 5.46, 39.43], [1.45, 2.93, 39.43], [1.13, 7.56, 39.35], [-7.09, 12.82, 39.27], [-2.78, 6.71, 39.27], [7.97, 7.04, 39.18], [3.71, 8.89, 39.11], [-3.33, 8.89, 39.11], [-0.76, 3.26, 39.02], [4.5, 11.94, 37.71], [0.32, 6.32, 37.64], [-6.06, 8.76, 37.63], [6.34, 8.76, 37.48], [-1.98, 9.57, 37.4], [2.34, 3.45, 37.4], [-1.66, 7.31, 37.32], [-6.53, 13.42, 37.16], [4.36, 9.75, 37.15], [0.19, 4.13, 37.08], [-3.15, 6.69, 35.77], [-0.61, 1.09, 35.69], [0.95, 7.18, 35.62], [-3.27, 9.02, 35.62], [-5.48, 9.39, 35.56], [-1.18, 3.28, 35.51], [3.53, 8.53, 35.45], [3.27, 13.14, 35.39], [-3.06, 4.5, 35.38], [-7.24, 12.41, 35.32], [-0.0, 4.34, 33.87], [-1.85, 9.38, 33.88], [-1.95, 7.02, 33.88], [2.36, 10.65, 33.61], [0.23, 6.52, 33.57], [4.52, 9.57, 33.58], [6.5, 8.51, 33.58], [-6.25, 9.04, 33.47], [2.2, 3.61, 33.29], [0.26, 8.77, 33.18], [-1.08, 3.64, 32.03], [3.3, 8.44, 32.14], [-3.09, 9.03, 32.17], [-3.07, 4.64, 32.09], [-2.87, 6.75, 31.88], [-7.09, 12.79, 31.94], [3.63, 13.15, 31.89], [-0.49, 5.83, 31.28], [0.78, 2.57, 31.83], [-5.08, 9.34, 31.67]], "relaxed_positions_A": [[-0.01, 6.57, 7.9], [-2.17, 7.85, 7.12], [-2.16, 9.14, 9.46], [0.0, 10.68, 9.59], [-4.32, 6.12, 11.73], [-2.16, 7.66, 11.69], [-2.16, 9.16, 13.88], [-4.32, 10.69, 13.88], [4.32, 12.22, 16.04], [-2.16, 7.64, 16.04], [-2.16, 9.16, 18.2], [-4.32, 10.69, 18.2], [4.32, 12.22, 20.36], [-2.16, 7.64, 20.36], [-2.16, 9.16, 22.52], [-4.32, 10.69, 22.52], [4.32, 12.19, 24.7], [-2.14, 7.6, 24.64], [-2.1, 9.17, 26.73], [-4.33, 10.59, 26.71], [-4.39, 6.56, 28.47], [-2.24, 7.95, 29.03], [-0.01, 12.68, 7.9], [-2.17, 13.96, 7.12], [-2.16, 15.25, 9.46], [0.0, 16.79, 9.59], [-4.32, 12.23, 11.73], [-2.16, 13.77, 11.69], [-2.16, 15.27, 13.88], [4.32, 4.58, 13.88], [-4.32, 12.22, 16.04], [-2.16, 13.75, 16.04], [-2.16, 15.27, 18.2], [4.32, 4.58, 18.2], [-4.32, 12.22, 20.36], [-2.16, 13.75, 20.36], [-2.16, 15.27, 22.52], [4.32, 4.58, 22.52], [-4.35, 12.25, 24.65], [-2.15, 13.72, 24.64], [-2.13, 15.18, 26.82], [4.33, 4.53, 26.78], [-4.28, 12.56, 28.38], [-2.16, 13.87, 29.08], [-4.33, 12.68, 7.9], [2.15, 1.74, 7.12], [2.16, 3.03, 9.46], [4.32, 4.57, 9.59], [0.0, 0.01, 11.73], [2.16, 1.55, 11.69], [2.16, 3.05, 13.88], [0.0, 4.58, 13.88], [0.0, 0.0, 16.04], [-6.48, 13.75, 16.04], [2.16, 3.05, 18.2], [0.0, 4.58, 18.2], [0.0, 0.0, 20.36], [-6.48, 13.75, 20.36], [2.16, 3.05, 22.52], [0.0, 4.58, 22.52], [-0.02, 0.05, 24.62], [2.14, 1.58, 24.69], [2.05, 3.15, 26.83], [-0.06, 4.7, 27.12], [0.02, 0.42, 28.4], [2.24, 1.69, 29.03], [4.31, 6.57, 7.9], [2.15, 7.85, 7.12], [2.16, 9.14, 9.46], [4.32, 10.68, 9.59], [0.0, 6.12, 11.73], [2.16, 7.66, 11.69], [2.16, 9.16, 13.88], [0.0, 10.69, 13.88], [0.0, 6.11, 16.04], [2.16, 7.64, 16.04], [2.16, 9.16, 18.2], [0.0, 10.69, 18.2], [0.0, 6.11, 20.36], [2.16, 7.64, 20.36], [2.16, 9.16, 22.52], [0.0, 10.69, 22.52], [-0.01, 6.04, 24.77], [2.13, 7.6, 24.66], [2.09, 9.1, 26.83], [0.02, 10.74, 26.96], [-0.2, 6.3, 29.47], [2.06, 7.74, 29.13], [-4.33, 6.57, 7.9], [2.15, 13.96, 7.12], [2.16, 15.25, 9.46], [-4.32, 10.68, 9.59], [0.0, 12.23, 11.73], [2.16, 13.77, 11.69], [2.16, 15.27, 13.88], [0.0, 16.8, 13.88], [0.0, 12.22, 16.04], [2.16, 13.75, 16.04], [2.16, 15.27, 18.2], [0.0, 16.8, 18.2], [0.0, 12.22, 20.36], [2.16, 13.75, 20.36], [2.16, 15.27, 22.52], [0.0, 16.8, 22.52], [0.0, 12.18, 24.72], [2.15, 13.71, 24.64], [2.12, 15.22, 26.78], [-0.02, 16.77, 26.72], [0.13, 12.26, 29.2], [2.12, 14.02, 29.1], [-0.01, 0.46, 7.9], [6.47, 7.85, 7.12], [6.48, 9.14, 9.46], [0.0, 4.57, 9.59], [4.32, 6.12, 11.73], [6.48, 7.66, 11.69], [6.48, 9.16, 13.88], [4.32, 10.69, 13.88], [4.32, 6.11, 16.04], [6.48, 7.64, 16.04], [6.48, 9.16, 18.2], [4.32, 10.69, 18.2], [4.32, 6.11, 20.36], [6.48, 7.64, 20.36], [6.48, 9.16, 22.52], [4.32, 10.69, 22.52], [4.33, 6.13, 24.65], [6.48, 7.68, 24.71], [-2.11, 3.04, 26.93], [4.3, 10.6, 26.87], [4.34, 6.52, 28.46], [6.51, 7.78, 29.26], [0.12, 13.47, 48.88], [6.85, 6.21, 48.69], [-2.04, 16.27, 48.81], [-5.89, 13.83, 48.66], [0.15, 15.61, 48.51], [-4.17, 12.58, 48.48], [-2.28, 11.43, 48.61], [2.32, 5.96, 48.31], [2.13, 12.85, 48.33], [0.21, 17.93, 48.27], [-1.06, 12.73, 47.17], [-5.21, 11.57, 46.93], [5.77, 5.96, 46.87], [-3.2, 13.62, 46.89], [-2.8, 15.84, 46.78], [1.55, 9.78, 46.86], [3.64, 3.99, 46.63], [-0.65, 14.96, 46.59], [0.99, 11.95, 46.63], [3.53, 6.29, 46.53], [0.19, 8.9, 45.22], [-3.99, 12.41, 45.1], [-1.74, 11.82, 45.14], [2.02, 14.87, 44.95], [2.34, 12.61, 44.88], [6.68, 6.51, 44.87], [-5.97, 13.42, 44.82], [-2.21, 16.47, 44.65], [0.04, 15.87, 44.65], [4.51, 7.19, 44.56], [1.13, 9.76, 43.26], [3.7, 4.12, 43.18], [-3.33, 13.29, 43.17], [1.04, 12.08, 43.1], [-1.17, 12.42, 43.02], [3.15, 6.31, 43.02], [-0.75, 14.62, 42.93], [-1.07, 10.09, 42.86], [-7.37, 10.61, 42.85], [-2.91, 15.48, 42.77], [-4.21, 10.36, 41.46], [2.49, 3.26, 41.39], [2.31, 10.09, 41.38], [-1.83, 16.73, 41.22], [-4.13, 12.62, 41.14], [0.19, 15.67, 41.14], [2.21, 14.62, 41.06], [-1.93, 12.09, 40.91], [-2.1, 9.76, 40.9], [-4.04, 14.88, 40.82], [3.29, 6.7, 39.51], [-0.89, 14.62, 39.43], [1.46, 12.09, 39.43], [1.13, 16.73, 39.35], [1.55, 9.76, 39.27], [-2.77, 15.87, 39.27], [-0.66, 10.1, 39.18], [-4.93, 11.95, 39.11], [5.32, 5.84, 39.11], [-0.75, 12.42, 39.02], [-4.13, 15.0, 37.71], [0.33, 15.48, 37.64], [2.58, 5.71, 37.63], [-2.29, 11.82, 37.48], [6.67, 6.51, 37.4], [2.35, 12.62, 37.4], [-1.65, 16.48, 37.32], [2.12, 10.36, 37.16], [-4.27, 12.81, 37.15], [0.19, 13.29, 37.08], [-3.21, 15.85, 35.76], [-0.59, 10.22, 35.7], [1.0, 16.35, 35.7], [5.35, 5.98, 35.62], [3.15, 6.3, 35.53], [-1.18, 12.41, 35.53], [-5.07, 11.55, 35.49], [3.21, 3.97, 35.35], [-3.05, 13.64, 35.39], [1.42, 9.37, 35.27], [0.14, 13.33, 33.9], [6.81, 6.32, 33.9], [-1.99, 16.23, 33.95], [-6.14, 13.62, 33.74], [0.17, 15.66, 33.65], [-4.12, 12.53, 33.6], [-2.08, 11.55, 33.61], [2.39, 5.95, 33.43], [2.29, 12.86, 33.5], [0.28, 17.9, 33.32], [-1.11, 12.91, 32.1], [-5.32, 11.49, 31.95], [5.76, 5.95, 32.02], [-3.09, 13.78, 32.22], [-2.75, 15.86, 31.86], [1.59, 9.71, 31.8], [3.69, 4.1, 31.79], [-0.62, 15.03, 31.74], [0.33, 11.5, 30.9], [3.71, 6.31, 31.74], [0.12, 4.3, 48.88], [-1.79, 9.27, 48.69], [-2.04, 7.1, 48.81], [2.75, 10.78, 48.66], [0.15, 6.45, 48.51], [4.47, 9.53, 48.48], [6.36, 8.38, 48.61], [-6.32, 9.02, 48.31], [2.13, 3.69, 48.33], [0.21, 8.77, 48.27], [-1.06, 3.57, 47.17], [3.43, 8.51, 46.93], [-2.87, 9.02, 46.87], [5.44, 10.56, 46.89], [-2.8, 6.68, 46.78], [-7.09, 12.83, 46.86], [3.64, 13.16, 46.63], [-0.65, 5.8, 46.59], [0.99, 2.79, 46.63], [-5.11, 9.34, 46.53], [-8.45, 11.96, 45.22], [4.65, 9.35, 45.1], [-1.74, 2.65, 45.14], [2.02, 5.7, 44.95], [2.34, 3.45, 44.88], [-1.96, 9.56, 44.87], [2.67, 10.36, 44.82], [-2.21, 7.3, 44.65], [0.04, 6.7, 44.65], [-4.13, 10.25, 44.56], [-7.51, 12.81, 43.26], [-4.94, 7.18, 43.18], [5.31, 10.23, 43.17], [1.04, 2.92, 43.1], [-1.17, 3.26, 43.02], [-5.49, 9.37, 43.02], [-0.75, 5.45, 42.93], [7.57, 7.04, 42.86], [1.27, 7.56, 42.85], [-2.91, 6.31, 42.77], [4.43, 7.3, 41.46], [2.49, 12.42, 41.39], [-6.33, 13.15, 41.38], [-1.83, 7.56, 41.22], [4.51, 9.56, 41.14], [0.19, 6.51, 41.14], [2.21, 5.46, 41.06], [-1.93, 2.92, 40.91], [6.54, 6.7, 40.9], [4.6, 11.82, 40.82], [-5.35, 9.76, 39.51], [-0.89, 5.46, 39.43], [1.46, 2.93, 39.43], [1.13, 7.56, 39.35], [-7.09, 12.82, 39.27], [-2.77, 6.7, 39.27], [7.98, 7.04, 39.18], [3.71, 8.89, 39.11], [-3.32, 8.89, 39.11], [-0.75, 3.26, 39.02], [4.51, 11.94, 37.71], [0.33, 6.32, 37.64], [-6.06, 8.76, 37.63], [6.35, 8.76, 37.48], [-1.97, 9.56, 37.4], [2.35, 3.45, 37.4], [-1.65, 7.31, 37.32], [-6.52, 13.42, 37.16], [4.37, 9.75, 37.15], [0.19, 4.13, 37.08], [-3.15, 6.69, 35.78], [-0.61, 1.08, 35.69], [0.96, 7.18, 35.62], [-3.26, 9.02, 35.62], [-5.47, 9.39, 35.56], [-1.18, 3.27, 35.52], [3.54, 8.53, 35.45], [3.27, 13.14, 35.38], [-3.06, 4.5, 35.38], [-7.23, 12.41, 35.33], [0.01, 4.34, 33.88], [-1.83, 9.38, 33.9], [-1.93, 7.02, 33.9], [2.37, 10.65, 33.61], [0.24, 6.53, 33.59], [4.53, 9.57, 33.59], [6.51, 8.51, 33.59], [-6.25, 9.04, 33.47], [2.2, 3.62, 33.3], [0.28, 8.78, 33.18], [-1.07, 3.64, 32.05], [3.3, 8.44, 32.15], [-3.08, 9.02, 32.2], [-3.06, 4.64, 32.11], [-2.86, 6.75, 31.9], [-7.08, 12.8, 31.95], [3.64, 13.15, 31.86], [-0.5, 5.84, 31.27], [0.78, 2.57, 31.83], [-5.06, 9.34, 31.67]], "largest_force_eV_per_A": 0.041}, "run_times": ["structure search with the learned potential PET-MAD and D3 (332 atoms): 1,415 s on 16 vCPUs (AMD EPYC).", "r²SCAN+rVV10 potentials and edges of a bulk crystal in our DFT code, 2 runs (2 to 40 atoms): 4 to 9 s each on 16 vCPUs (AMD EPYC).", "HSE06 band edges of a bulk crystal in our DFT code (2 atoms): 8 s on 16 vCPUs (AMD EPYC).", "HSE06 band edges of a bulk crystal in our DFT code (40 atoms): 12 s on 60 vCPUs (AMD EPYC).", "r²SCAN+rVV10 relaxation of a slab in our DFT code, 2 runs (332 atoms): 698 to 2,947 s each on 60 vCPUs (AMD EPYC, Intel Xeon).", "r²SCAN+rVV10 single point of a slab in our DFT code, 2 runs (332 atoms): 414 to 554 s each on 60 vCPUs (AMD EPYC, Intel Xeon).", "r²SCAN+rVV10 relaxation of a slab in our DFT code, 3 runs (132 to 200 atoms): 107 to 212 s each on 16 vCPUs (AMD EPYC).", "r²SCAN+rVV10 single point of a slab in our DFT code, 3 runs (132 to 200 atoms): 101 to 124 s each on 16 vCPUs (AMD EPYC)."]}